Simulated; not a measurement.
{"what": "One Ar atom of 50 eV hits Si(100)-(2×1), with one H on each dimer atom, along the normal, as an ion from a plasma would", "aimed_at": "a point 0.1 Å from the middle of the widest gap between the top atoms", "series": "Other records change one of the energy, the projectile, the angle, the aim and the surface.", "method": "Born–Oppenheimer dynamics on r²SCAN forces from plane-wave PAW DFT in VASP, at a cutoff of 400 eV, with the PAW files Si_GW, H_GW and Ar_GW, the Γ point, Gaussian smearing of 0.08 eV and no dipole correction. Our script moved the atoms by velocity Verlet, with a varying time step. The slab was relaxed in r²SCAN, to forces of 0.04 eV/Å, and starts at rest, with no thermal or zero-point motion. The Ar arrives as a neutral atom with 50 eV far from the surface, and stands for an ion that has been neutralised on its way in. The atoms at the slab's back are on weak springs, with friction and a mass of at least 16 daltons, so that they take up the shock as a deep solid would. Atoms over 6.1 Å to the side of the first contact have a weaker friction, which takes up what would have spread sideways, unless the projectile has touched them or they're off their sites. Spin-polarised states are tried as atoms come loose. They're also tried every 70 steps while a bond is broken. If a trial's state is lower, and the atom or group that gains the moment is loose, that gets the difference back as motion, having been pulled back by too high a state. Otherwise the difference is lost. Whatever comes clear of the slab is taken out of the cell, and its energy is corrected for the rest of its way by calculating it and the slab apart. The run ends 60 fs after the last atom had 1 eV or was on its way out, or at a limit of time or steps. It goes on for up to 510 fs after the hardest collision while a halogen, or a projectile heavier than He, is driven in and most of the energy is potential, since it may then rebound. If a bond has changed, an atom other than H is over 2 Å from its place, or the slab has gained or lost an atom, it's then relaxed with its back held, which is a sudden quench.", "surface": "The slab was cut from the bulk crystal, with 7 atomic layers and an H-capped back. The lowest 2 layers and their H are held. This is the flat monohydride, whereas a wafer that was last cleaned in HF is rougher and richer in H. For this impact it was repeated sideways, to 2 times the area and thickened by 2.7 Å of its crystal. The cell is Si₁₄₄H₄₈, over 236 Å², and 13.1 Å thick. Here only 64 atoms count as its back, and the rest are free.", "known_errors": "This is one trajectory, and no yield or mean. The first collision changes smoothly with the aim and the energy, but what leaves and what damage stays can change wholly with a shift of a few tenths of an Å, as a real surface's vibrations would bring. The surface is undamaged, where one under a plasma is soon disordered. The electrons stay in their ground state, so an ion's neutralisation energy and any heating of the electrons are left out. Along the part of its path that lies no more than 1 Å outside the slab, Lindhard and Scharff's formula puts the projectile's loss to them at 2.0 eV (4% of its energy), which is only a rough guide for so slow an atom. The usual cells' sizes and frictions were tested with the learned potential NEP89 and a ZBL repulsion, on 780 impacts of Ar at 25 to 75 eV on 13 surfaces, against cells of about 800 to 1,500 atoms, which for the amorphous ones were wider but no deeper. The projectile's fate was the same in 97%, and the energy that it kept differed by a mean 0.4% of the impact's. Where either cell lost an atom off its top, both lost as many in about 70%. The counts of broken bonds differed by 28% of their mean. This sort of impact hasn't been checked against measurements.", "depths": "Depths count down from the host's top, which is the highest atom of its own elements in the slab at rest, outside any loose molecule, and are negative above that. Bonds are judged by distance.", "first_atoms_near_the_line_of_flight_in_r²SCAN": [{"atom": "Si", "depth_Å": 1.22, "off_the_line_by_Å": 1.91, "bonded_to": "4 Si", "its_shortest_bond_Å": 2.35}, {"atom": "Si", "depth_Å": 2.45, "off_the_line_by_Å": 0.15, "bonded_to": "4 Si", "its_shortest_bond_Å": 2.38}, {"atom": "Si", "depth_Å": 3.84, "off_the_line_by_Å": 1.83, "bonded_to": "4 Si", "its_shortest_bond_Å": 2.37}, {"atom": "Si", "depth_Å": 6.65, "off_the_line_by_Å": 1.8, "bonded_to": "4 Si", "its_shortest_bond_Å": 2.34}], "outcome_in_r²SCAN": "The Ar hasn't left by the end, when it's 3.2 Å beneath the host's top, with 0.0 eV of kinetic energy. Knocked out through the back: Si. The impact reaches the slab's back, so the slab wasn't relaxed.", "the_trajectory_in_r²SCAN": {"fs": 541, "steps": 313, "the_projectile's_greatest_depth_Å": 3.72, "its_closest_approaches_Å": {"H": 2.73, "Si": 1.38}, "falls_to_a_lower_electronic_state": ["0.19 eV at 65 fs", "0.22 eV at 104 fs, of which 0.21 went back into motion"], "what_came_clear": [{"what": "Si", "through": "the back", "clear_after_fs": 111, "from_depths_Å": [8.0], "kinetic_energy_far_away_eV": 22.99, "degrees_from_the_normal": 10, "cost_of_the_rest_of_its_way_when_taken_out_eV": 0.1}], "greatest_kinetic_energy_of_one_of_the_slab's_atoms_eV": {"Si": {"in_the_trajectory": 36.43, "from_a_head-on_collision_of_two_free_atoms": 48.48}, "H": {"in_the_trajectory": 0.08, "from_a_head-on_collision_of_two_free_atoms": 4.8, "note": "This leaves out the H atoms at the slab's back, which were given a mass of 16 daltons."}}, "where_the_energy_is_at_the_end_eV": {"the_motion_of_all_that_left": 22.99, "the_motion_of_all_that_stayed": 2.72, "potential_energy": 13.18, "taken_up_by_friction": 10.86, "lost_in_changes_of_electronic_state": 0.19, "lost_by_the_total's_error": 0.06}, "some_steps": {"columns": ["fs", "the projectile's depth, Å", "its kinetic energy, eV", "its nearest atom, Å", "the slab's kinetic energy, eV", "the potential energy, eV"], "rows": [[0.8, -2.77, 50.02, "H 3.03", 0.0, -0.02], [5.0, -2.12, 49.97, "H 2.80", 0.0, 0.03], [9.2, -1.47, 49.83, "H 2.73", 0.0, 0.19], [13.4, -0.82, 49.27, "Si 2.80", 0.01, 0.77], [17.6, -0.17, 47.2, "Si 2.38", 0.03, 2.84], [22.0, 0.48, 41.58, "Si 1.99", 0.26, 8.24], [26.9, 1.12, 26.35, "Si 1.45", 3.56, 20.16], [29.2, 1.34, 12.32, "Si 1.38", 13.59, 24.33], [120.6, 2.81, 0.22, "Si 3.38", 3.37, 21.32], [246.0, 3.4, 0.06, "Si 2.38", 4.1, 15.64], [413.2, 3.71, 0.06, "Si 2.63", 3.06, 14.2], [538.6, 3.19, 0.02, "Si 2.91", 2.73, 13.18]]}}, "the_hardest_collision": {"about": "The step with the greatest force on the projectile, before anything had left. Its potential energy counts from the slab at rest and the projectile far away, and is a single point in each method on r²SCAN's structures. ", "fs": 29.2, "depth_Å": 1.34, "nearest_atom": "Si", "distance_Å": 1.38, "r²SCAN_force_eV_per_Å": 70.2, "the_projectile's_kinetic_energy_eV": 12.32, "potential_energy_eV": {"r²SCAN": 24.33, "r²SCAN+rVV10": 24.15, "PBEsol": 23.3, "RPBE": 24.89}, "the_methods'_spread": "1.59 eV, which is 3% of the impact's energy"}, "starting_structure": {"about": "36 atoms at and beneath the first contact, relaxed in r²SCAN. All places are in Cartesian Å, with x and y from the aim, and z from the host's top. The line of flight crosses x = y = 0 at z = -0.01.", "cell": [[10.872, 10.872, 0.0], [-10.872, 10.872, 0.0], [0.0, 0.0, 27.1]], "r²SCAN_gap_on_these_k-points_eV": 1.33, "atoms": ["H 2.70 -0.11 1.39", "H -0.02 -2.83 1.39", "H -0.28 2.87 1.40", "H -3.00 0.15 1.40", "Si -0.66 3.25 0.00", "Si -3.38 0.53 0.00", "Si 4.78 -2.19 0.00", "Si 2.06 -4.91 0.00", "Si 3.08 -0.49 -0.01", "Si 0.36 -3.20 -0.01", "Si -2.36 4.95 -0.01", "Si -5.08 2.23 -0.01", "Si -1.58 1.46 -1.21", "Si 1.13 4.17 -1.21", "Si -4.30 -1.26 -1.21", "Si 3.85 -3.98 -1.21", "Si 1.29 -1.42 -1.22", "Si 4.01 1.30 -1.22", "Si -1.43 -4.13 -1.22", "Si -0.15 0.02 -2.45", "Si 2.57 2.74 -2.45", "Si -2.87 -2.70 -2.45", "Si 2.57 -2.70 -2.71", "Si -2.86 2.73 -2.71", "Si 5.29 0.02 -2.71", "Si -0.14 -5.42 -2.71", "Si 1.21 1.38 -3.84", "Si -1.51 -1.34 -3.84", "Si 3.93 -1.34 -4.03", "Si 1.22 -4.06 -4.03", "Si -1.50 4.09 -4.03", "Si -4.22 1.37 -4.03", "Si 2.55 0.04 -5.29", "Si -0.17 -2.67 -5.29", "Si -0.11 2.70 -5.30", "Si -2.83 -0.01 -5.30"]}, "run_times": ["r²SCAN relaxation in VASP (192 atoms): 1,666 s on 32 vCPUs (AMD EPYC).", "single points of a free atom or molecule in VASP, in several spin states (r²SCAN), 2 runs (1 atoms): 32 to 36 s each on 16 vCPUs (AMD EPYC, Intel Xeon).", "a leg of a r²SCAN trajectory in VASP, 9 runs (193 atoms): 1,812 to 7,797 s each on 32 vCPUs (AMD EPYC, Intel Xeon).", "single points in VASP (r²SCAN, r²SCAN+rVV10, PBEsol, RPBE), 2 runs (192 to 193 atoms): 317 to 495 s each on 32 vCPUs (AMD EPYC).", "single points of a free atom or molecule in VASP, in several spin states (r²SCAN, r²SCAN+rVV10, PBEsol, RPBE) (1 atoms): 54 s on 16 vCPUs (AMD EPYC).", "r²SCAN single point in VASP, with Bader's charges by critic2 (192 atoms): 299 s on 32 vCPUs (Intel Xeon)."]}